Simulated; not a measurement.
{"material": "Pm-3m BaZrO₃(100) on P6₃mc CdS(10-10)", "family": "junctions of semiconductors and insulators", "design": {"substrate": "CdS", "film": "BaZrO3", "fit": 1}, "method": "One abrupt interface between two stoichiometric slabs in vacuum, at 0 K, with the film strained to the substrate. Indices are on the axes of each space group's standard setting. Each crystal was relaxed beforehand in r²SCAN+rVV10 in VASP. The learned potential PET-MAD ranked its faces and endings, and with D3 chose the arrangement, and but for magnetic metals and some other magnets set the film's thinning and inner displacements and each slab's far face, which DFT holds as they are. r²SCAN+rVV10 in our DFT code (PAW, 480 eV, dipole correction) relaxed up to 6 Å on each side of the interface, and the same atoms of each slab alone, for up to three pairs of endings. The values are those of the pair with the highest work of separation less the cost of its two cuts, which is the potential's less what the bare slabs gain in DFT. Band edges are those of the unstrained bulk crystals in HSE06, plus any spin–orbit shift from r²SCAN in VASP, lined up by the atoms' potentials in each slab's middle, and followed to the interface along any field there.", "check_against_measurements": {"summary": "The valence offsets were compared with published measurements on 103 pairs, whatever face was measured, and the conduction offsets on 40, many of them derived from measured gaps. They were 0.91 and 0.93 eV off (root mean square). Half of the valence offsets were within 0.38 eV, but 19 missed by over 1 eV, and the worst by 3.9 eV. Sorted afterwards, those with a face that is said to be made neutral by a partly filled plane, or with a warning of a field, did no better than predicting no change, and those with a gap of over 6 eV were about 1.2 eV off. The work and the dipole are unchecked. About a fifth of the library was added after this comparison: most of its magnets, ordered alloys and semimetals, every crystal of over 24 atoms, and those with Pr, Nd or a noble gas.", "properties": {"valence offset": {"bar": "missed, with a mean error in a change of 0.92 eV, against a bar of 0.35 and 1.76 for predicting no change", "least_change_taken_as_resolved": "0.95 eV"}, "conduction offset": {"bar": "missed, with a mean error in a change of 0.70 eV, against a bar of 0.35 and 1.42 for predicting no change", "least_change_taken_as_resolved": "0.95 eV"}}}, "warnings": ["Nothing tests how far the two crystals would react in time, or whether this interface could be grown. Other faces, endings or oxygen contents can give very different values."], "substrate": {"formula": "CdS", "space_group": "P6_3mc", "lattice_lengths_A": [4.149, 4.149, 6.761], "face": "(10-10)", "cells_in_the_ending": 1, "outer_planes_before_relaxing": "CdS, CdS at 1.2 Å", "on_the_relaxed_bare_face": "each element's outermost atom lies at a depth of 0.0 Å for S and 0.8 Å for Cd", "hse06_gap_eV": 2.19, "r2scan_rvv10_gap_without_spin_orbit_coupling_eV": 1.59, "spin_orbit_coupling_included": true, "bare_ionisation_energy_eV": 6.74, "bare_electron_affinity_eV": 4.55}, "film": {"formula": "BaZrO3", "space_group": "Pm-3m", "lattice_lengths_A": [4.195, 4.195, 4.195], "face": "(100)", "cells_in_the_ending": 1, "outer_planes_before_relaxing": "ZrO₂, BaO at 2.1 Å", "on_the_relaxed_bare_face": "each element's outermost atom lies at a depth of 0.0 Å for O, 0.2 Å for Zr and 2.1 Å for Ba", "note": "The lattice lengths are the unstrained crystal's, and the bare levels the strained film's.", "hse06_gap_eV": 4.68, "r2scan_rvv10_gap_without_spin_orbit_coupling_eV": 3.74, "spin_orbit_coupling_included": true, "bare_ionisation_energy_eV": 6.49, "bare_electron_affinity_eV": 1.81}, "fit": "5 cells of BaZrO₃(100) on 3 of CdS(10-10), with [010] along [1-210], in 84.2 Å² and 197 atoms; the film is strained by −1.1% and −3.3% in the plane and +1.3% along its normal", "values": {"valence_offset_eV": -0.92, "conduction_offset_eV": 1.57, "work_of_separation_J_per_m2": 0.75, "shortest_distance_across_A": 2.24, "interface_dipole_eV": -1.17, "alignment": "straddling (type I), with the lower conduction edge in CdS and the higher valence edge in CdS"}, "standard_errors": {"work_of_separation_J_per_m2": 0.01, "valence_offset_eV": 0.18, "conduction_offset_eV": 0.18, "interface_dipole_eV": 0.73, "shortest_distance_across_A": 0.02}, "definitions": {"valence_offset_eV": "The film's valence edge less the substrate's.", "conduction_offset_eV": "The film's conduction edge less the substrate's.", "work_of_separation_J_per_m2": "The energy to part the interface into two relaxed slabs, with the film still strained.", "shortest_distance_across_A": "The shortest distance between an atom of the substrate and one of the film.", "interface_dipole_eV": "How far joining raises the film's levels against the substrate's, from where a common vacuum level puts them.", "standard_errors": "Rough allowances for tied endings, a field in a slab, charge in r²SCAN's bands or a semimetal's gap on the k-mesh. They aren't statistical, and leave out the method's own error."}, "search": ["the learned potential PET-MAD, with D3's dispersion, relaxed 32 placings of 2 pairs of endings, and has a work of separation of 0.78 J/m² for this one", "CdS ends, before relaxing and in one cell of its face, in CdS, CdS at 1.2 Å", "BaZrO₃ ends, before relaxing and in one cell of its face, in ZrO₂, BaO at 2.1 Å"], "other_endings": ["in the same DFT with BaZrO₃ ending in BaO, ZrO₂ at 2.1 Å, which ranks 0.02 J/m² behind: valence offset −0.56 eV, conduction offset +1.92 eV, dipole −2.63 eV and work of separation 0.73 J/m², with a bare ionisation energy of 4.68 eV for BaZrO₃ and O–Cd nearest across (its joined cell's furthest atom, of Cd, moved 0.62 Å)", "another pair of endings ties with the first, in this ranking or in the potential's alone, so its values could have come first"], "bonding": "shortest distance across 2.24 Å (O–Cd, the film's atom first); contacts within 1.17 times their covalent radii and 0.7 Å of both atoms' shortest: O–Cd 3.6 per nm² at 2.24–2.32 Å, Zr–S 3.6 per nm² at 2.72–2.80 Å", "structure": {"cell_A": [[4.149, 0.0, 0.0], [0.0, 20.282, 0.0], [0.0, 0.0, 56.0]], "symbols": "Cd S Cd S Cd S Cd S Cd S Cd S Cd S Cd S Cd S Cd S Cd S Cd S Cd S Cd S Cd S Cd S Cd S Cd S Cd S Cd S Cd S Cd S Cd S Cd S Cd S Cd S Cd S Cd S Cd S Cd S Cd S Cd S Cd S Cd S Cd S Cd S Ba O Zr O O Ba O Zr O O Ba O Zr O O Ba O Zr O O Ba O Zr O O Ba O Zr O O Ba O Zr O O Ba O Zr O O Ba O Zr O O Ba O Zr O O Ba O Zr O O Ba O Zr O O Ba O Zr O O Ba O Zr O O Ba O Zr O O Ba O Zr O O Ba O Zr O O Ba O Zr O O Ba O Zr O O Ba O Zr O O Ba O Zr O O Ba O Zr O O Ba O Zr O O Ba O Zr O O Ba O Zr O O", "substrate_atoms": 72, "positions_from_the_learned_potential_A": [[2.08, 19.83, 8.35], [2.07, 4.02, 7.6], [0.0, 3.36, 8.84], [0.0, 0.77, 8.99], [0.0, 20.23, 11.41], [0.0, 4.18, 11.31], [2.07, 3.38, 12.53], [2.07, 0.84, 12.53], [2.07, 0.0, 14.93], [2.07, 4.22, 14.93], [0.0, 3.38, 16.13], [0.0, 0.84, 16.13], [4.15, 0.0, 18.52], [4.15, 4.22, 18.52], [2.07, 3.38, 19.72], [2.07, 0.84, 19.72], [2.07, 0.0, 22.12], [2.07, 4.22, 22.12], [0.01, 3.47, 23.34], [4.14, 0.94, 23.18], [4.05, 20.25, 25.46], [0.65, 4.07, 25.78], [2.91, 2.88, 26.78], [1.97, 0.57, 26.76], [2.08, 6.3, 8.35], [2.07, 10.78, 7.6], [0.0, 10.13, 8.84], [0.0, 7.54, 8.99], [0.0, 6.71, 11.41], [0.0, 10.94, 11.31], [2.07, 10.14, 12.53], [2.07, 7.6, 12.53], [2.07, 6.76, 14.93], [2.07, 10.98, 14.93], [0.0, 10.14, 16.13], [0.0, 7.6, 16.13], [4.15, 6.76, 18.52], [4.15, 10.98, 18.52], [2.07, 10.14, 19.72], [2.07, 7.6, 19.72], [2.07, 6.76, 22.12], [2.07, 10.98, 22.12], [0.0, 10.21, 23.39], [4.14, 7.62, 23.3], [4.11, 6.56, 25.61], [0.01, 11.1, 25.82], [2.13, 9.94, 26.75], [2.03, 7.44, 26.68], [2.08, 13.07, 8.35], [2.07, 17.54, 7.6], [0.0, 16.89, 8.84], [0.0, 14.3, 8.99], [0.0, 13.47, 11.41], [0.0, 17.7, 11.31], [2.07, 16.9, 12.53], [2.07, 14.36, 12.53], [2.07, 13.52, 14.93], [2.07, 17.74, 14.93], [0.0, 16.9, 16.13], [0.0, 14.36, 16.13], [4.15, 13.52, 18.52], [4.15, 17.74, 18.52], [2.07, 16.9, 19.72], [2.07, 14.36, 19.72], [2.07, 13.52, 22.12], [2.07, 17.74, 22.12], [4.15, 16.79, 23.19], [4.13, 14.29, 23.34], [3.92, 13.72, 25.83], [4.11, 17.77, 25.52], [2.07, 17.29, 26.78], [1.84, 14.68, 26.88], [3.51, 13.78, 48.29], [1.42, 11.75, 48.4], [1.43, 11.75, 46.33], [3.5, 11.75, 46.32], [1.41, 13.78, 46.3], [3.5, 13.78, 44.14], [1.43, 11.75, 44.16], [1.43, 11.75, 42.05], [3.5, 11.75, 42.05], [1.43, 13.78, 42.05], [3.5, 13.78, 39.92], [1.43, 11.75, 39.92], [1.43, 11.75, 37.8], [3.5, 11.75, 37.8], [1.43, 13.78, 37.8], [3.5, 13.78, 35.67], [1.43, 11.75, 35.67], [1.43, 11.74, 33.58], [3.51, 11.75, 33.58], [1.43, 13.77, 33.49], [3.51, 13.81, 31.48], [1.43, 11.51, 31.45], [1.41, 11.79, 29.47], [3.5, 11.79, 29.45], [1.44, 13.77, 29.86], [3.51, 9.72, 48.29], [1.42, 7.69, 48.4], [1.43, 7.69, 46.33], [3.5, 7.69, 46.32], [1.41, 9.72, 46.3], [3.5, 9.72, 44.14], [1.43, 7.7, 44.16], [1.43, 7.7, 42.05], [3.5, 7.7, 42.05], [1.43, 9.72, 42.05], [3.5, 9.72, 39.92], [1.43, 7.7, 39.92], [1.43, 7.7, 37.8], [3.5, 7.7, 37.8], [1.43, 9.72, 37.8], [3.5, 9.72, 35.67], [1.43, 7.7, 35.67], [1.43, 7.71, 33.55], [3.51, 7.67, 33.55], [1.44, 9.72, 33.68], [3.5, 9.7, 31.4], [1.47, 7.82, 31.43], [1.46, 7.69, 29.3], [3.56, 7.73, 29.55], [1.51, 9.77, 28.97], [3.51, 5.67, 48.29], [1.42, 3.63, 48.4], [1.43, 3.64, 46.33], [3.5, 3.63, 46.32], [1.41, 5.66, 46.3], [3.5, 5.67, 44.14], [1.43, 3.64, 44.16], [1.43, 3.64, 42.05], [3.5, 3.64, 42.05], [1.43, 5.67, 42.05], [3.5, 5.67, 39.92], [1.43, 3.64, 39.92], [1.43, 3.64, 37.8], [3.5, 3.64, 37.8], [1.43, 5.67, 37.8], [3.5, 5.67, 35.67], [1.43, 3.64, 35.67], [1.41, 3.64, 33.57], [3.48, 3.64, 33.56], [1.43, 5.67, 33.53], [3.47, 5.75, 31.42], [1.34, 3.68, 31.4], [1.29, 3.65, 29.41], [3.37, 3.56, 28.98], [1.4, 5.66, 29.52], [3.51, 1.61, 48.29], [1.42, 19.86, 48.4], [1.43, 19.86, 46.33], [3.5, 19.86, 46.32], [1.41, 1.61, 46.3], [3.5, 1.61, 44.14], [1.43, 19.86, 44.16], [1.43, 19.86, 42.05], [3.5, 19.86, 42.05], [1.43, 1.61, 42.05], [3.5, 1.61, 39.92], [1.43, 19.86, 39.92], [1.43, 19.86, 37.8], [3.5, 19.86, 37.8], [1.43, 1.61, 37.8], [3.5, 1.61, 35.67], [1.43, 19.86, 35.67], [1.44, 19.85, 33.54], [3.51, 19.89, 33.55], [1.43, 1.61, 33.5], [3.48, 1.54, 31.42], [1.48, 19.7, 31.41], [1.47, 19.88, 29.32], [3.56, 19.84, 29.5], [1.39, 1.62, 29.64], [3.51, 17.84, 48.29], [1.42, 15.8, 48.4], [1.43, 15.81, 46.33], [3.5, 15.8, 46.32], [1.41, 17.83, 46.3], [3.5, 17.84, 44.14], [1.43, 15.81, 44.16], [1.43, 15.81, 42.05], [3.5, 15.81, 42.05], [1.43, 17.84, 42.05], [3.5, 17.84, 39.92], [1.43, 15.81, 39.92], [1.43, 15.81, 37.8], [3.5, 15.81, 37.8], [1.43, 17.84, 37.8], [3.5, 17.84, 35.67], [1.43, 15.81, 35.67], [1.44, 15.83, 33.56], [3.52, 15.79, 33.59], [1.43, 17.84, 33.68], [3.53, 17.83, 31.37], [1.47, 16.02, 31.45], [1.45, 15.72, 29.38], [3.56, 15.81, 29.53], [1.53, 17.8, 28.9]], "relaxed_positions_A": [[2.08, 19.83, 8.35], [2.07, 4.02, 7.6], [0.0, 3.36, 8.84], [0.0, 0.77, 8.99], [0.0, 20.23, 11.41], [0.0, 4.18, 11.31], [2.07, 3.38, 12.53], [2.07, 0.84, 12.53], [2.07, 0.0, 14.93], [2.07, 4.22, 14.93], [0.0, 3.38, 16.13], [0.0, 0.84, 16.13], [4.15, 0.0, 18.52], [4.15, 4.22, 18.52], [2.07, 3.38, 19.72], [2.07, 0.84, 19.72], [2.07, 0.0, 22.12], [2.07, 4.22, 22.12], [0.01, 3.46, 23.34], [4.14, 0.94, 23.18], [4.09, 20.27, 25.47], [0.67, 4.08, 25.77], [2.9, 2.92, 26.78], [2.01, 0.59, 26.79], [2.08, 6.3, 8.35], [2.07, 10.78, 7.6], [0.0, 10.13, 8.84], [0.0, 7.54, 8.99], [0.0, 6.71, 11.41], [0.0, 10.94, 11.31], [2.07, 10.14, 12.53], [2.07, 7.6, 12.53], [2.07, 6.76, 14.93], [2.07, 10.98, 14.93], [0.0, 10.14, 16.13], [0.0, 7.6, 16.13], [4.15, 6.76, 18.52], [4.15, 10.98, 18.52], [2.07, 10.14, 19.72], [2.07, 7.6, 19.72], [2.07, 6.76, 22.12], [2.07, 10.98, 22.12], [0.0, 10.21, 23.4], [4.14, 7.62, 23.3], [4.13, 6.58, 25.62], [0.05, 11.11, 25.84], [2.19, 9.94, 26.81], [2.05, 7.45, 26.71], [2.08, 13.07, 8.35], [2.07, 17.54, 7.6], [0.0, 16.89, 8.84], [0.0, 14.3, 8.99], [0.0, 13.47, 11.41], [0.0, 17.7, 11.31], [2.07, 16.9, 12.53], [2.07, 14.36, 12.53], [2.07, 13.52, 14.93], [2.07, 17.74, 14.93], [0.0, 16.9, 16.13], [0.0, 14.36, 16.13], [4.15, 13.52, 18.52], [4.15, 17.74, 18.52], [2.07, 16.9, 19.72], [2.07, 14.36, 19.72], [2.07, 13.52, 22.12], [2.07, 17.74, 22.12], [4.15, 16.79, 23.21], [4.13, 14.29, 23.34], [3.96, 13.73, 25.85], [4.2, 17.79, 25.52], [2.18, 17.3, 26.8], [1.88, 14.71, 26.88], [3.48, 13.78, 48.32], [1.39, 11.74, 48.43], [1.4, 11.75, 46.36], [3.47, 11.74, 46.35], [1.38, 13.77, 46.33], [3.48, 13.77, 44.17], [1.4, 11.75, 44.19], [1.4, 11.75, 42.08], [3.48, 11.75, 42.08], [1.4, 13.78, 42.08], [3.48, 13.78, 39.95], [1.4, 11.75, 39.95], [1.4, 11.75, 37.83], [3.48, 11.75, 37.83], [1.4, 13.78, 37.83], [3.48, 13.78, 35.7], [1.4, 11.75, 35.7], [1.4, 11.74, 33.61], [3.47, 11.75, 33.61], [1.4, 13.77, 33.51], [3.47, 13.8, 31.49], [1.39, 11.51, 31.47], [1.37, 11.78, 29.49], [3.47, 11.78, 29.46], [1.4, 13.76, 29.84], [3.48, 9.72, 48.32], [1.39, 7.69, 48.43], [1.4, 7.69, 46.36], [3.47, 7.68, 46.35], [1.38, 9.72, 46.33], [3.48, 9.72, 44.17], [1.4, 7.69, 44.19], [1.4, 7.69, 42.08], [3.48, 7.69, 42.08], [1.4, 9.72, 42.08], [3.48, 9.72, 39.95], [1.4, 7.69, 39.95], [1.4, 7.69, 37.83], [3.48, 7.69, 37.83], [1.4, 9.72, 37.83], [3.48, 9.72, 35.7], [1.4, 7.69, 35.7], [1.4, 7.7, 33.58], [3.48, 7.67, 33.58], [1.4, 9.72, 33.69], [3.47, 9.69, 31.43], [1.44, 7.82, 31.45], [1.42, 7.68, 29.34], [3.52, 7.73, 29.59], [1.47, 9.76, 28.97], [3.48, 5.66, 48.32], [1.39, 3.63, 48.43], [1.4, 3.63, 46.36], [3.47, 3.63, 46.35], [1.38, 5.66, 46.33], [3.48, 5.66, 44.17], [1.4, 3.63, 44.19], [1.4, 3.63, 42.08], [3.48, 3.63, 42.08], [1.4, 5.66, 42.08], [3.48, 5.66, 39.95], [1.4, 3.63, 39.95], [1.4, 3.63, 37.83], [3.48, 3.63, 37.83], [1.4, 5.66, 37.83], [3.48, 5.66, 35.7], [1.4, 3.63, 35.7], [1.38, 3.63, 33.59], [3.46, 3.64, 33.59], [1.4, 5.66, 33.56], [3.45, 5.75, 31.44], [1.31, 3.68, 31.42], [1.27, 3.64, 29.43], [3.34, 3.56, 28.97], [1.36, 5.66, 29.53], [3.48, 1.61, 48.32], [1.39, 19.86, 48.43], [1.4, 19.86, 46.36], [3.47, 19.85, 46.35], [1.38, 1.6, 46.33], [3.48, 1.61, 44.17], [1.4, 19.86, 44.19], [1.4, 19.86, 42.08], [3.48, 19.86, 42.08], [1.4, 1.61, 42.08], [3.48, 1.61, 39.95], [1.4, 19.86, 39.95], [1.4, 19.86, 37.83], [3.48, 19.86, 37.83], [1.4, 1.61, 37.83], [3.48, 1.61, 35.7], [1.4, 19.86, 35.7], [1.41, 19.84, 33.57], [3.48, 19.89, 33.58], [1.4, 1.61, 33.52], [3.45, 1.53, 31.44], [1.45, 19.7, 31.43], [1.44, 19.87, 29.34], [3.53, 19.82, 29.54], [1.35, 1.61, 29.65], [3.48, 17.83, 48.32], [1.39, 15.8, 48.43], [1.4, 15.8, 46.36], [3.47, 15.8, 46.35], [1.38, 17.83, 46.33], [3.48, 17.83, 44.17], [1.4, 15.8, 44.19], [1.4, 15.8, 42.08], [3.48, 15.8, 42.08], [1.4, 17.83, 42.08], [3.48, 17.83, 39.95], [1.4, 15.8, 39.95], [1.4, 15.8, 37.83], [3.48, 15.8, 37.83], [1.4, 17.83, 37.83], [3.48, 17.83, 35.7], [1.4, 15.8, 35.7], [1.41, 15.82, 33.58], [3.48, 15.79, 33.62], [1.4, 17.84, 33.69], [3.5, 17.83, 31.41], [1.44, 16.01, 31.47], [1.41, 15.73, 29.41], [3.52, 15.83, 29.55], [1.51, 17.81, 28.88]], "largest_force_eV_per_A": 0.056}, "notes_on_the_results": {"warnings": ["In the slab of BaZrO₃, the elements' potentials have shifted from the bulk's by amounts that differ by 0.36 eV, and their mean places its edges."]}, "run_times": ["structure search with the learned potential PET-MAD and D3 (197 atoms): 508 s on 16 vCPUs (AMD EPYC).", "r²SCAN+rVV10 potentials and edges of a bulk crystal in our DFT code, 2 runs (4 to 5 atoms): 5 s each on 16 vCPUs (AMD EPYC, Intel Xeon).", "HSE06 band edges of a bulk crystal in our DFT code, 2 runs (4 to 5 atoms): 5 to 23 s each on 16 vCPUs (AMD EPYC, Intel Xeon).", "r²SCAN+rVV10 relaxation of a slab in our DFT code, 5 runs (72 to 197 atoms): 47 to 2,217 s each on 16 vCPUs (AMD EPYC).", "r²SCAN+rVV10 single point of a slab in our DFT code, 2 runs (197 atoms): 267 to 384 s each on 60 vCPUs (AMD EPYC, Intel Xeon).", "r²SCAN+rVV10 single point of a slab in our DFT code, 3 runs (72 to 125 atoms): 54 to 112 s each on 16 vCPUs (AMD EPYC)."]}